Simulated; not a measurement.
{"series": "Single impacts of Ar at 50 eV on Mo(110), along the normal, aimed at point 1 of an evenly scattered sequence", "what_changes": "the surface's ending or coverage, and with it the atoms at the aim", "about": "These values are gathered from the members' own records, and the series may have further members that aren't given here. A pair of members is compared in the methods that have both. The methods disagree on it if two put it in opposite orders, each by more than any stated margin, and it's otherwise too close to tell if one is within that margin. Signs are counted likewise. A percentage is null where the mean size is within the margin. Agreement between methods doesn't show that they're right.", "quantities": [{"quantity": "the share of its energy that the projectile takes away, in %", "methods_and_checks": [{"for": ["Mo(110), with half a layer of O in threefold hollows (2×1)"], "about": "Each value is from one trajectory of a neutral atom into a slab at rest, by Born–Oppenheimer dynamics in VASP in the functional that is named. It hasn't been checked against measurements. The periodic cells are small, which can change what leaves and the damage. Such cells were tested against much larger ones with Ar, on a learned potential. Where either cell lost an atom off its top, both lost as many in about 70%. The counts of broken bonds differed by 28% of their mean. Bonds are judged by distance."}, {"for": ["bare Mo(110)"], "about": "Each value is from one trajectory of a neutral atom into a slab at rest, by Born–Oppenheimer dynamics in VASP in the functional that is named. In r²SCAN this method passed our check against measured scattering and trapping of noble gases on Pt and W, which doesn't test damage or sputtering. The periodic cells are small, which can change what leaves and the damage. Such cells were tested against much larger ones with Ar, on a learned potential. Where either cell lost an atom off its top, both lost as many in about 70%. The counts of broken bonds differed by 28% of their mean. Bonds are judged by distance."}], "members": [{"member": "Mo(110), with half a layer of O in threefold hollows (2×1)", "note": "In r²SCAN: The Ar is reflected, and keeps 5.36 eV (10.7% of its energy). Nothing else leaves within 700 fs. Once relaxed, atoms of the slab that have moved by over 1 Å: 2 O (the deepest began 1.1 Å above the host's top). The furthest move is 3.24 Å. Bonds between its remaining atoms that are broken: 3 Mo–O. New ones: 3 Mo–O (2.01 to 2.11 Å). Its own record lists a doubt.", "r²SCAN": 10.7, "PBEsol": 7.0, "RPBE": 10.7}, {"member": "bare Mo(110)", "note": "In r²SCAN: The Ar is reflected, and keeps 7.88 eV (15.8% of its energy). Nothing else leaves within 473 fs. Once relaxed, atoms of the slab that have moved by over 1 Å: 2 Mo (the deepest began level with the host's top), of which 1 took a like atom's place. The furthest move is 2.95 Å. Bonds between its remaining atoms that are broken: 12 Mo–Mo. New ones: 6 Mo–Mo (2.61 to 3.11 Å).", "r²SCAN": 15.8}]}, {"quantity": "the projectile's greatest depth beneath the top layer of Mo atoms, in Å", "methods_and_checks": [{"for": ["Mo(110), with half a layer of O in threefold hollows (2×1)"], "about": "Each value is from one trajectory of a neutral atom into a slab at rest, by Born–Oppenheimer dynamics in VASP in the functional that is named. It hasn't been checked against measurements. That layer's height is the one above which the slab at rest has about one such atom per 30 Å²."}, {"for": ["bare Mo(110)"], "about": "Each value is from one trajectory of a neutral atom into a slab at rest, by Born–Oppenheimer dynamics in VASP in the functional that is named. In r²SCAN this method passed our check against measured scattering and trapping of noble gases on Pt and W, which doesn't test damage or sputtering. That layer's height is the one above which the slab at rest has about one such atom per 30 Å²."}], "members": [{"member": "Mo(110), with half a layer of O in threefold hollows (2×1)", "note": "Its highest Mo, which is bonded to 10 Mo and 2 O, lies 0.0 Å above that layer, and its highest atom of any kind 1.1 Å. Its own record lists a doubt.", "r²SCAN": -0.36, "PBEsol": -0.28, "RPBE": -0.35}, {"member": "bare Mo(110)", "note": "Its highest Mo, which is bonded to 10 Mo, lies 0.0 Å above that layer, and its highest atom of any kind 0.0 Å.", "r²SCAN": -0.5}]}, {"quantity": "the greatest kinetic energy of any of the slab's atoms, in eV", "methods_and_checks": [{"for": ["Mo(110), with half a layer of O in threefold hollows (2×1)"], "about": "Each value is from one trajectory of a neutral atom into a slab at rest, by Born–Oppenheimer dynamics in VASP in the functional that is named. It hasn't been checked against measurements."}, {"for": ["bare Mo(110)"], "about": "Each value is from one trajectory of a neutral atom into a slab at rest, by Born–Oppenheimer dynamics in VASP in the functional that is named. In r²SCAN this method passed our check against measured scattering and trapping of noble gases on Pt and W, which doesn't test damage or sputtering."}], "members": [{"member": "Mo(110), with half a layer of O in threefold hollows (2×1)", "note": "Its own record lists a doubt.", "r²SCAN": 14.72, "PBEsol": 14.35, "RPBE": 14.42}, {"member": "bare Mo(110)", "r²SCAN": 17.5}]}, {"quantity": "the potential energy at the step with the greatest force on the projectile, in eV", "methods_and_checks": ["Single points in VASP on structures from one r²SCAN trajectory for each member, counted from the slab at rest and the projectile far away. All the methods share those structures, and what an impact leaves is partly chance, so their agreement doesn't make a jump between members a trend. No such energy has been checked against a measurement."], "members": [{"member": "Mo(110), with half a layer of O in threefold hollows (2×1)", "note": "Its own record lists a doubt.", "r²SCAN": 24.35, "r²SCAN+rVV10": 24.13, "PBEsol": 23.14, "RPBE": 25.04}, {"member": "bare Mo(110)", "r²SCAN": 25.2, "r²SCAN+rVV10": 25.0, "PBEsol": 24.03, "RPBE": 25.9}], "agreement": {"margin": 0.2, "all methods": {"on_each_member's_sign": {"agree": 2, "disagree": 0}, "on_each_pair's_order": {"agree": 1, "disagree": 0}}, "r²SCAN+rVV10 against r²SCAN": {"on_each_member's_sign": {"agree": 2, "disagree": 0}, "on_each_pair's_order": {"agree": 1, "disagree": 0}, "mean_difference": -0.21, "mean_absolute_difference_as_percent_of_the_mean_size": 0.8, "mean_absolute_difference_in_changes_between_members_as_percent_of_their_mean_size": 2.4}, "PBEsol against r²SCAN": {"on_each_member's_sign": {"agree": 2, "disagree": 0}, "on_each_pair's_order": {"agree": 1, "disagree": 0}, "mean_difference": -1.19, "mean_absolute_difference_as_percent_of_the_mean_size": 4.8, "mean_absolute_difference_in_changes_between_members_as_percent_of_their_mean_size": 4.7}, "RPBE against r²SCAN": {"on_each_member's_sign": {"agree": 2, "disagree": 0}, "on_each_pair's_order": {"agree": 1, "disagree": 0}, "mean_difference": 0.695, "mean_absolute_difference_as_percent_of_the_mean_size": 2.8, "mean_absolute_difference_in_changes_between_members_as_percent_of_their_mean_size": 1.2}}}, {"quantity": "the lasting energy of the relaxed slab and of all that left it, in eV", "methods_and_checks": ["Single points in VASP on structures from one r²SCAN trajectory for each member, counted from the slab at rest and the projectile far away. All the methods share those structures, and what an impact leaves is partly chance, so their agreement doesn't make a jump between members a trend. No such energy has been checked against a measurement. The periodic cells are small, which can change what leaves and the damage. Such cells were tested against much larger ones with Ar, on a learned potential. Where either cell lost an atom off its top, both lost as many in about 70%. The counts of broken bonds differed by 28% of their mean. Bonds are judged by distance."], "members": [{"member": "Mo(110), with half a layer of O in threefold hollows (2×1)", "note": "One k-point couples the damage to its periodic images, so each method's value includes +0.15 eV, by which a shifted 2×2 mesh changes r²SCAN's on the same structures. Its own record lists a doubt.", "r²SCAN": 0.29, "r²SCAN+rVV10": 0.29, "PBEsol": 0.27, "RPBE": 0.28}, {"member": "bare Mo(110)", "note": "One k-point couples the damage to its periodic images, so each method's value includes +0.48 eV, by which a shifted 2×2 mesh changes r²SCAN's on the same structures.", "r²SCAN": 2.97, "r²SCAN+rVV10": 3.07, "PBEsol": 3.05, "RPBE": 2.79}], "agreement": {"margin": 0.3, "all methods": {"on_each_member's_sign": {"agree": 1, "disagree": 0, "too_close_to_tell": 1}, "on_each_pair's_order": {"agree": 1, "disagree": 0}}, "r²SCAN+rVV10 against r²SCAN": {"on_each_member's_sign": {"agree": 1, "disagree": 0, "too_close_to_tell": 1}, "on_each_pair's_order": {"agree": 1, "disagree": 0}, "mean_difference": 0.05, "mean_absolute_difference_as_percent_of_the_mean_size": 3.1, "mean_absolute_difference_in_changes_between_members_as_percent_of_their_mean_size": 3.7}, "PBEsol against r²SCAN": {"on_each_member's_sign": {"agree": 1, "disagree": 0, "too_close_to_tell": 1}, "on_each_pair's_order": {"agree": 1, "disagree": 0}, "mean_difference": 0.03, "mean_absolute_difference_as_percent_of_the_mean_size": 3.1, "mean_absolute_difference_in_changes_between_members_as_percent_of_their_mean_size": 3.7}, "RPBE against r²SCAN": {"on_each_member's_sign": {"agree": 1, "disagree": 0, "too_close_to_tell": 1}, "on_each_pair's_order": {"agree": 1, "disagree": 0}, "mean_difference": -0.095, "mean_absolute_difference_as_percent_of_the_mean_size": 5.8, "mean_absolute_difference_in_changes_between_members_as_percent_of_their_mean_size": 6.3}}}]}